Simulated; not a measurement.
{"formula": "Y2NiSn", "space_group": "P2_1/m", "property": "orbital make-up of the electronic states", "method": {"name": "r²SCAN, with Löwdin's projections of the states", "program": "our DFT code", "known_error": "In our tests on 61 crystals, our DFT code and VASP agreed within 0.05 eV on a centre and 1 point on a share nine times in ten, but another choice of orbitals often changes a share by 10 to 60% of itself, and typically moves a centre by 0.1 eV, or by 0.3 for an early metal's d and 0.7 for a metal's p."}, "notes": ["Our DFT code projects the states on free atoms' orbitals, made orthogonal by Löwdin's method, and our own script averages over energy, so counts and shares are approximate.", "A shell's centre is the mean energy of the middle 80% of its filled states, over all its element's atoms, and its marks are the means around their 10% and 90% points. Its count includes its share of the bonds, so a formally empty shell has one too.", "Energies are from the Fermi level, and states are counted down to −12 eV, or −17 for Y 4d, Sn 5s and Sn 5p. A shell may have gaps between its marks, so its centre is a mean and needn't be a level. Weight in a distant band can pull a mark far out, and the centre too.", "Densities of states are of both spins, and are converged to about 5%, except beside narrow peaks and in dips. Those at the Fermi level are averaged over about 0.1 eV, so beside a steep edge they take in its tail.", "The rest of the states lies in shells that aren't named, such as most elements' outer s, or in no orbital, as between the atoms. Most metals' empty p shells aren't projected on, so their neighbours' counts and shares take in part of that weight.", "The d shell of Y is wide enough to take in part of the neighbours' states, so its weight in the filled states and at the Fermi level can be too high.", "These states are calculated without spin–orbit coupling, which would split Sn 5p."], "values": {"filled_shells": {"Y 4d": {"electrons_per_atom": 2.0, "centre_eV": -1.88, "lower_mark_eV": -5.0, "upper_mark_eV": -0.6}, "Ni 3d": {"electrons_per_atom": 8.9, "centre_eV": -1.76, "lower_mark_eV": -2.4, "upper_mark_eV": -1.1}, "Sn 5s": {"electrons_per_atom": 1.4, "centre_eV": -7.66, "lower_mark_eV": -8.4, "upper_mark_eV": -4.6}, "Sn 5p": {"electrons_per_atom": 3.3, "centre_eV": -2.24, "lower_mark_eV": -4.0, "upper_mark_eV": -0.6}}, "states_at_the_fermi_level_per_eV_per_atom": 0.36, "mean_states_per_eV_per_atom_in_ranges_from_the_fermi_level": {"−1.5 to 0 eV": 0.86, "−0.3 to 0 eV": 0.25, "0 to 0.3 eV": 0.65, "0 to 1.5 eV": 0.8}, "shares_at_the_fermi_level_percent": {"Y 4d": 55, "Sn 5p": 17, "Ni 3d": 15, "Sn 5s": 1, "the rest": 11}, "states_at_the_fermi_level_per_eV_per_atom_of_its_element": {"Y 4d": 0.4, "Ni 3d": 0.22, "Sn 5s": 0.01, "Sn 5p": 0.25}}, "structure": {"cell": {"a": 6.071, "b": 4.185, "c": 8.124, "beta": 110.81}, "sites": [["Y", "2e", 0.2102, 0.25, 0.4518], ["Y", "2e", 0.2228, 0.25, 0.9], ["Ni", "2e", 0.6529, 0.25, 0.2908], ["Sn", "2e", 0.663, 0.25, 0.7909]], "relaxed_in": "r²SCAN", "starting_structure": "a guess, made by putting other elements into a known structure and scaling its cell"}, "ground_state": {"method": "r²SCAN", "program": "our DFT code", "energy_above_hull_meV_per_atom": 74, "magnetic_order": "none"}, "notes_on_the_results": {"notes": ["Within 1.5 eV of the Fermi level the density of states, per eV and atom and averaged over about 0.1 eV, is highest (1.31) at the lower end of that range. Within 1.5 eV of the Fermi level it is lowest (0.24) at −0.15 eV."]}, "run_times": {"this_property": ["Our DFT code, r²SCAN single point with density of states (8 atoms, 270 k-points, 1,728-point k-mesh for the density of states): 43 s on 16 vCPUs (AMD EPYC)."]}}